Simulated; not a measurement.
{"formula": "SrScCmO4", "space_group": "Cmc2_1", "property": "magnetic ground state among collinear orders", "method": {"name": "r²SCAN", "program": "dft", "known_error": "On compounds of Ce, Yb and the actinides in our tests, it told rightly whether a magnet has a net moment or is an antiferromagnet in 29 of 41, and gave moments to 30 of 43 that have no magnetic order."}, "notes": ["The moments are spins alone, and a site's is that within a sphere whose radius is about 0.4 of its atom's shortest bond.", "The values with spin–orbit coupling rest on a further run, with no atom moved and the spins started along c. All the others leave it out.", "Nearly all the compounds of Cm from which the hull is built are copies of like elements' compounds, so a missing competing phase is likelier than usual.", "The gap in r²SCAN is typically 20 to 30% too narrow, by our tests.", "With spin–orbit coupling a gap in r²SCAN is usually too narrow, so it needn't be nearer the real one than the gap without."], "caution": "Some of these results are doubtful; see the notes after them.", "structure": {"cell": {"a": 5.642, "b": 12.219, "c": 5.838}, "sites": [["Sr", "4a", 0, 0.1054, 0], ["Sc", "4a", 0, 0.2467, 0.4835], ["Cm", "4a", 0, 0.3937, 0.9764], ["O", "4a", 0, 0.0834, 0.4199], ["O", "4a", 0, 0.4305, 0.5855], ["O", "8b", 0.2417, 0.2763, 0.2254]], "relaxed_in": "r²SCAN", "starting_structure": "a guess, made by putting other elements into another crystal's structure, with its cell estimated from like compounds, by learned potentials and a fit to DFT's volumes"}, "values": {"magnetic_order": "antiferromagnetic", "kind_of_order_is_decided_in_this_method": true, "net_moment_μB_per_formula_unit": 0.0, "site_moments_μB": {"Cm": [6.28, -6.28]}, "with_spin_orbit": {"sizes_of_spin_moments_μB": {"Cm": 6.1}}, "without_it_on_the_same_k_points": {"sizes_of_spin_moments_μB": {"Cm": 6.28}}, "list_of_orders": [{"order": "the ground state's order (spins opposed in all of the Cm–Cm pairs at 3.91 Å, none at 5.37 Å, none at 5.64 Å and all at 6.73 Å)", "energy_meV_per_magnetic_atom": -5.6}, {"order": "spins opposed in all of the Cm–Cm pairs at 3.91 Å, half at 5.37 Å, all at 5.64 Å and half at 6.73 Å", "energy_meV_per_magnetic_atom": -5.0}, {"order": "spins opposed in all of the Cm–Cm pairs at 3.91 Å, all at 5.37 Å, none at 5.64 Å and none at 6.73 Å", "energy_meV_per_magnetic_atom": -5.0}, {"order": "spins opposed in half of the Cm–Cm pairs at 3.91 Å, half at 5.37 Å, none at 5.64 Å and all at 6.73 Å", "energy_meV_per_magnetic_atom": -2.5}, {"order": "parallel spins", "energy_meV_per_magnetic_atom": 0}]}, "ground_state": {"method": "r²SCAN", "program": "dft", "energy_above_hull_meV_per_atom": 48}, "notes_on_the_results": {"notes": ["By their coarse meshes of k-points, the list's energies can be several meV off.", "Spins are opposed in all of the Cm–Cm pairs at 3.91 Å and in none at 5.37 Å. The spins form alternating (120) layers, 2.1 Å apart. The pairs that O bridges at over 140° are Cm–O–Cm at 5.37 Å (171°) and 5.64 Å (163°), all parallel.", "This is the lowest state found from nine collinear starts. The list's distances and energies, per Cm, are from rougher runs with fewer k-points, on the structure relaxed from parallel spins. With the full k-points, and relaxed only where that promised a gain, this state lies 5.6 meV per Cm below parallel spins. Relaxing this order promised next to no gain, so its structure is the one to which the parallel start relaxed. The list leaves out further states, from −2.5 up."]}}